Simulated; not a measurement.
{"formula": "RbLu(SeO4)2", "space_group": "P-3", "property": "Bader charges", "method": {"name": "r²SCAN, with Bader's analysis of the density", "program": "our DFT code", "known_error": "In our tests on over 100 crystals, our DFT code's and VASP's mean charges of an element differed by 0.01 e in the median, and by about 0.3 e at most, in perchlorates, where our DFT code's match a calculation with all the electrons."}, "notes": ["Sites are numbered by element in the order of the structure's list, and are given only where an element's atoms differ by 0.05 e or more.", "A Bader charge is not an oxidation state: in a salt it's usually smaller, and in an alloy it also counts how the atoms share the space.", "Our own script averages the atoms' charges, and gives any maximum of the density on a bond between two like atoms of a non-metal or metalloid to those atoms.", "The remaining notes are on the crystal's structure and ground state.", "The gap in r²SCAN is typically 20 to 30% too narrow, by our tests."], "values": {"mean_charges_e": {"Rb": 0.91, "Lu": 2.33, "Se": 3.03, "O": -1.16}, "charges_of_unlike_sites_e": {"O1": -1.09, "O2": -1.18}, "mean_basin_volumes_Å3": {"Rb": 27.7, "Lu": 12.0, "Se": 8.5, "O": 18.1}}, "structure": {"cell": {"a": 5.331, "c": 8.469}, "sites": [["Rb", "1a", 0, 0, 0], ["Lu", "1b", 0, 0, 0.5], ["Se", "2d", "1/3", "2/3", 0.2732], ["O", "2d", "1/3", "2/3", 0.0827], ["O", "6g", 0.0713, 0.3546, 0.3412]], "relaxed_in": "r²SCAN", "starting_structure": "a guess, made by putting other elements into another crystal's structure, and relaxing or resizing it with learned potentials"}, "ground_state": {"method": "r²SCAN", "program": "our DFT code", "energy_above_hull_meV_per_atom": 0, "magnetic_order": "none"}, "notes_on_the_results": {"notes": ["The basins leave out 3% of the cell, where the density is under 0.001 electrons per bohr³."]}, "run_times": {"this_property": ["Our DFT code, r²SCAN single point with Bader charges (12 atoms, 192 k-points): 32 s on 4 vCPUs (Intel Xeon)."]}}